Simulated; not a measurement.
{"formula": "Ta9NbO25", "space_group": "I-4", "property": "surface energy and band edges", "of": {"face": "(1 1 0)", "terminations": ["O, with Nb at 0.20 Å beneath it as cut", "O, with Ta at 0.54 Å beneath it as cut"]}, "method": {"name": "r²SCAN on a slab", "program": "dft"}, "notes": ["The cut isn't flat, but goes round some atoms.", "The cut breaks 11.7 Ta–O (2.01 to 2.28 Å) and 2.3 Nb–O (1.84 Å) bonds per nm², for the two new faces together.", "The slab's two sides differ, so its energy and stress are their means, and any pair of numbers is in the order of the terminations.", "The slab is bare and stoichiometric. A learned potential (PET-OMat) chose its cut.", "The values leave out spin–orbit coupling.", "The remaining notes are on the crystal's structure and ground state.", "In a wide-gap oxide of Ti, V, Nb, Ta, Mo or W, the gap in r²SCAN is typically 0 to 15% below the measured edge of absorption, by our tests."], "caution": "Some of these results are doubtful; see the notes after them.", "structure": {"cell": {"a": 15.835, "c": 3.821}, "sites": [["Ta", "2a", 0, 0, 0], ["Ta", "8g", 0.1008, 0.22, 0.0051], ["Ta", "8g", 0.1207, 0.6795, 0.9912], ["Nb", "2c", 0, 0.5, 0.25], ["O", "2b", 0, 0, 0.5], ["O", "8g", 0.0129, 0.7217, 0.9999], ["O", "8g", 0.0507, 0.1157, 0.0031], ["O", "8g", 0.0598, 0.4221, 0.5085], ["O", "8g", 0.1124, 0.2517, 0.5048], ["O", "8g", 0.1497, 0.6606, 0.4936], ["O", "8g", 0.177, 0.7859, 0.9957]], "relaxed_in": "r²SCAN", "starting_structure": "a guess, made by putting other elements into another crystal's structure, and relaxing or resizing it with learned potentials", "slab": {"atoms": 70, "thickness_A": 22.4, "surface_cell": {"a": 3.82, "b": 11.36, "gamma": 80.3}}}, "values": {"mean_surface_energy_J_per_m2": null, "ionisation_energy_eV": null, "electron_affinity_eV": null}, "ground_state": {"method": "r²SCAN", "program": "dft", "energy_above_hull_meV_per_atom": 0, "magnetic_order": "none"}, "notes_on_the_results": {"notes": ["As cut, the slab has an electric field inside, from a polar cut or from charge that passes between its sides, and it wasn't relaxed. Another termination of this face needn't have one. Such a field tilts a slab's levels, and makes its energy depend on its thickness. So its figures are unreliable, and none is given as a value."], "on_the_method": {"known_error": "None applies, since it gives no value."}}, "run_times": {"this_property": ["The learned potential PET-OMat, first guess at the structure, which DFT may not use (35 atoms): 17 s on 4 vCPUs (Intel Xeon).", "The learned potential PET-OMat, screening and relaxations of candidate slabs, 8 runs: from 8 s (at most 128 atoms) to 8.7 min (at most 128 atoms, 7 faces) on 16 vCPUs, summing to 32 min.", "r²SCAN single point, 19 runs: from 14 s (70 atoms, 4 k-points, cell with vacuum) to 13 min (175 atoms, 25 k-points, cell with vacuum) on 16 vCPUs, summing to 61 min.", "r²SCAN single point, 5 runs (35 atoms): from 43 s (28 k-points) to 70 s (48 k-points) on 4 vCPUs (AMD EPYC), summing to 4.3 min.", "r²SCAN single point, 3 runs (210 atoms, 25 k-points, cell with vacuum): 9.8 to 12 min each on 32 vCPUs (AMD EPYC), summing to 33 min.", "r²SCAN relaxation in a fixed cell, 4 runs (cell with vacuum): from 55 s (70 atoms, 10 k-points, 8 steps) to 6.8 min (210 atoms, 4 k-points, 10 steps) on 16 vCPUs (AMD EPYC), summing to 15 min.", "r²SCAN single point with band energies, 2 runs (cell with vacuum): 2.0 min (105 atoms, 12 k-points, bands at 21 k-points) and 9.1 min (210 atoms, 9 k-points, bands at 14 k-points) on 16 vCPUs (AMD EPYC).", "r²SCAN single point with band energies (35 atoms, 24 k-points, bands at 1 k-point): 15 s on 4 vCPUs (AMD EPYC).", "HSE06 single point with band energies (35 atoms, 24 k-points, bands at 2 k-points): 1.8 min on 16 vCPUs (AMD EPYC).", "HSE06 single point, 2 runs (4 k-points, cell with vacuum): 1.9 min (70 atoms) and 12 min (140 atoms) on 16 vCPUs (AMD EPYC).", "Together these used 54 vCPU-hours.", "These runs were for 7 cuts of its faces together."]}}